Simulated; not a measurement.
{"formula": "LaCm3O4Br4", "space_group": "Amm2", "property": "magnetic ground state among collinear orders", "method": {"name": "r²SCAN+rVV10", "program": "dft", "known_error": "On compounds of Ce, Yb and the actinides in our tests, it told rightly whether a magnet has a net moment or is an antiferromagnet in 29 of 41, and gave moments to 30 of 43 that have no magnetic order."}, "notes": ["The moments are spins alone, and a site's is that within a sphere whose radius is about 0.4 of its atom's shortest bond.", "A label such as Cm1 counts that element's sites, in the structure's order.", "The values with spin–orbit coupling rest on a further run, with no atom moved and the spins started along c. All the others leave it out.", "Nearly all the compounds of Cm from which the hull is built are copies of like elements' compounds, so a missing competing phase is likelier than usual.", "The gap in r²SCAN+rVV10 is typically 20 to 30% too narrow, by our tests.", "With spin–orbit coupling a gap in r²SCAN+rVV10 is usually too narrow, so it needn't be nearer the real one than the gap without."], "caution": "Some of these results are doubtful; see the notes after them.", "structure": {"cell": {"a": 4.005, "b": 8.007, "c": 15.324}, "sites": [["La", "2a", 0, 0, 0], ["Cm", "2a", 0, 0, 0.4928], ["Cm", "4e", 0.5, 0.2491, 0.84], ["O", "2b", 0.5, 0, 0.4157], ["O", "2b", 0.5, 0, 0.918], ["O", "4d", 0, 0.2472, 0.4166], ["Br", "2a", 0, 0, 0.2386], ["Br", "2a", 0, 0, 0.7429], ["Br", "4e", 0.5, 0.2405, 0.5957]], "relaxed_in": "r²SCAN+rVV10", "starting_structure": "a guess, made by putting other elements into another crystal's structure, with its cell estimated from like compounds, by learned potentials and a fit to DFT's volumes"}, "values": {"magnetic_order": "antiferromagnetic", "kind_of_order_is_decided_in_this_method": true, "net_moment_μB_per_formula_unit": 0.0, "site_moments_μB": {"Cm1": [6.33, -6.33], "Cm2": [6.36, -6.36]}, "with_spin_orbit": {"sizes_of_spin_moments_μB": {"Cm": 6.17}}, "without_it_on_the_same_k_points": {"sizes_of_spin_moments_μB": {"Cm": 6.35}}, "list_of_orders": [{"order": "the ground state's order (spins opposed in all of the Cm1–Cm2 pairs at 3.69 Å, 1/4 of the Cm2–Cm2 pairs at 4.00 Å and half of the Cm1–Cm2 pairs at 6.01 Å)", "energy_meV_per_magnetic_atom": -17.8}, {"order": "spins opposed in all of the Cm1–Cm2 pairs at 3.69 Å, none of the Cm2–Cm2 pairs at 4.00 Å and none of the Cm1–Cm2 pairs at 6.01 Å", "energy_meV_per_magnetic_atom": -16.2}, {"order": "spins opposed in all of the Cm1–Cm2 pairs at 3.69 Å, none of the Cm2–Cm2 pairs at 4.00 Å and all of the Cm1–Cm2 pairs at 6.01 Å", "energy_meV_per_magnetic_atom": -16.1}, {"order": "parallel spins", "energy_meV_per_magnetic_atom": 0}]}, "ground_state": {"method": "r²SCAN+rVV10", "program": "dft", "energy_above_hull_meV_per_atom": 4}, "notes_on_the_results": {"notes": ["By their coarse meshes of k-points, the list's energies can be several meV off.", "The crystal's strongest bonds, judged by their lengths, formed layers before its relaxation, and now form a three-dimensional network.", "Spins are opposed in all of the Cm1–Cm2 pairs at 3.68 Å and in all of the Cm2–Cm2 pairs at 3.99 Å.", "This is the lowest state found from 16 collinear starts. The list's distances and energies, per Cm, are from rougher runs with fewer k-points, on the structure relaxed from parallel spins. With the two compared states relaxed and with the full k-points, this state lies 18.1 meV per Cm below parallel spins. The list leaves out further states, from −15.9 up."]}}